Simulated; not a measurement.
{"series": "The cleavage of baddeleyite crystals on (0 1 0)", "what_changes": "the crystal", "about": "These values are gathered from the members' own records, and the series may have further members that aren't given here. A pair of members is compared in the methods that have both. The methods disagree on it if two put it in opposite orders, each by more than any stated margin, and it's otherwise too close to tell if one is within that margin. Signs are counted likewise. A percentage is null where the mean size is within the margin. Agreement between methods doesn't show that they're right.", "quantities": [{"quantity": "the lowest relaxed work of separation, in J/m²", "methods_and_checks": ["The work of separation is the energy to part the crystal at a cut, per unit area, and so is the sum of the two new faces' energies. The rigid one moves the two sides apart with no atom relaxed, and the traction is its slope with the opening. r²SCAN relaxed a member in VASP 6.6.1 (a patched build), and any other functional is a single point on its structures, strained to its own lattice but for HSE06 and r²SCAN+rVV10. On the cases calculated so far, the main method missed its check against published measurements, most of them taken from abstracts or at second hand: Griffith's toughness was off by 31% (0.18 MPa√m) at the median of 37 measured planes of brittle crystals, and too low in 25, and the order was right in 92% of the pairs whose measurements differ by over 30%. The plane of lowest toughness was one that is seen to cleave most readily in 36 of 47 crystals."], "members": [{"member": "ZrO2", "note": "The clean slab's relaxation reaches its held middle, whose bonds changed by up to 3.6% and whose forces reach 1.3 eV/Å. So a thicker slab may give a lower work. Atoms over 2 Å below the clean slab's faces moved by up to 1.3 Å, which in a metastable crystal may begin another phase. Part of the gain would then be the crystal's, and grow with the slab's thickness.", "r2SCAN": 2.98, "PBEsol": 2.81, "r2SCAN+rVV10": 3.39, "HSE06": 2.83}, {"member": "HfO2", "note": "The clean slab's relaxation reaches its held middle, whose bonds changed by up to 3.7% and whose forces reach 1.4 eV/Å. So a thicker slab may give a lower work. Atoms over 2 Å below the clean slab's faces moved by up to 1.3 Å, which in a metastable crystal may begin another phase. Part of the gain would then be the crystal's, and grow with the slab's thickness.", "r2SCAN": 3.33, "PBEsol": 3.11, "r2SCAN+rVV10": 3.78, "HSE06": 3.09}], "agreement": {"margin": 0.03, "all methods": {"on_each_member's_sign": {"agree": 2, "disagree": 0}, "on_each_pair's_order": {"agree": 1, "disagree": 0}}, "PBEsol against r2SCAN": {"on_each_member's_sign": {"agree": 2, "disagree": 0}, "on_each_pair's_order": {"agree": 1, "disagree": 0}, "mean_difference": -0.195, "mean_absolute_difference_as_percent_of_the_mean_size": 6.2, "mean_absolute_difference_in_changes_between_members_as_percent_of_their_mean_size": 14.3}, "r2SCAN+rVV10 against r2SCAN": {"on_each_member's_sign": {"agree": 2, "disagree": 0}, "on_each_pair's_order": {"agree": 1, "disagree": 0}, "mean_difference": 0.43, "mean_absolute_difference_as_percent_of_the_mean_size": 13.6, "mean_absolute_difference_in_changes_between_members_as_percent_of_their_mean_size": 11.4}, "HSE06 against r2SCAN": {"on_each_member's_sign": {"agree": 2, "disagree": 0}, "on_each_pair's_order": {"agree": 1, "disagree": 0}, "mean_difference": -0.195, "mean_absolute_difference_as_percent_of_the_mean_size": 6.2, "mean_absolute_difference_in_changes_between_members_as_percent_of_their_mean_size": 25.7}}}, {"quantity": "the rigid work of separation, in J/m²", "methods_and_checks": ["The work of separation is the energy to part the crystal at a cut, per unit area, and so is the sum of the two new faces' energies. The rigid one moves the two sides apart with no atom relaxed, and the traction is its slope with the opening. r²SCAN relaxed a member in VASP 6.6.1 (a patched build), and any other functional is a single point on its structures, strained to its own lattice but for HSE06 and r²SCAN+rVV10. On the cases calculated so far, the main method missed its check against published measurements, most of them taken from abstracts or at second hand: Griffith's toughness was off by 31% (0.18 MPa√m) at the median of 37 measured planes of brittle crystals, and too low in 25, and the order was right in 92% of the pairs whose measurements differ by over 30%. The plane of lowest toughness was one that is seen to cleave most readily in 36 of 47 crystals."], "members": [{"member": "ZrO2", "note": "The clean slab's relaxation reaches its held middle, whose bonds changed by up to 3.6% and whose forces reach 1.3 eV/Å. So a thicker slab may give a lower work. Atoms over 2 Å below the clean slab's faces moved by up to 1.3 Å, which in a metastable crystal may begin another phase. Part of the gain would then be the crystal's, and grow with the slab's thickness.", "r2SCAN": 5.83, "PBEsol": 5.49, "r2SCAN+rVV10": 6.28}, {"member": "HfO2", "note": "The clean slab's relaxation reaches its held middle, whose bonds changed by up to 3.7% and whose forces reach 1.4 eV/Å. So a thicker slab may give a lower work. Atoms over 2 Å below the clean slab's faces moved by up to 1.3 Å, which in a metastable crystal may begin another phase. Part of the gain would then be the crystal's, and grow with the slab's thickness.", "r2SCAN": 6.36, "PBEsol": 5.97, "r2SCAN+rVV10": 6.85}], "agreement": {"margin": 0.03, "all methods": {"on_each_member's_sign": {"agree": 2, "disagree": 0}, "on_each_pair's_order": {"agree": 1, "disagree": 0}}, "PBEsol against r2SCAN": {"on_each_member's_sign": {"agree": 2, "disagree": 0}, "on_each_pair's_order": {"agree": 1, "disagree": 0}, "mean_difference": -0.365, "mean_absolute_difference_as_percent_of_the_mean_size": 6.0, "mean_absolute_difference_in_changes_between_members_as_percent_of_their_mean_size": 9.4}, "r2SCAN+rVV10 against r2SCAN": {"on_each_member's_sign": {"agree": 2, "disagree": 0}, "on_each_pair's_order": {"agree": 1, "disagree": 0}, "mean_difference": 0.47, "mean_absolute_difference_as_percent_of_the_mean_size": 7.7, "mean_absolute_difference_in_changes_between_members_as_percent_of_their_mean_size": 7.5}}}, {"quantity": "the peak of the rigid traction, in GPa", "methods_and_checks": ["The work of separation is the energy to part the crystal at a cut, per unit area, and so is the sum of the two new faces' energies. The rigid one moves the two sides apart with no atom relaxed, and the traction is its slope with the opening. r²SCAN relaxed a member in VASP 6.6.1 (a patched build), and any other functional is a single point on its structures, strained to its own lattice but for HSE06 and r²SCAN+rVV10. On the cases calculated so far, the main method missed its check against published measurements, most of them taken from abstracts or at second hand: Griffith's toughness was off by 31% (0.18 MPa√m) at the median of 37 measured planes of brittle crystals, and too low in 25, and the order was right in 92% of the pairs whose measurements differ by over 30%. The plane of lowest toughness was one that is seen to cleave most readily in 36 of 47 crystals."], "members": [{"member": "ZrO2", "note": "The clean slab's relaxation reaches its held middle, whose bonds changed by up to 3.6% and whose forces reach 1.3 eV/Å. So a thicker slab may give a lower work. Atoms over 2 Å below the clean slab's faces moved by up to 1.3 Å, which in a metastable crystal may begin another phase. Part of the gain would then be the crystal's, and grow with the slab's thickness.", "r2SCAN": 42.5, "PBEsol": 41.1, "r2SCAN+rVV10": 43.8}, {"member": "HfO2", "note": "The clean slab's relaxation reaches its held middle, whose bonds changed by up to 3.7% and whose forces reach 1.4 eV/Å. So a thicker slab may give a lower work. Atoms over 2 Å below the clean slab's faces moved by up to 1.3 Å, which in a metastable crystal may begin another phase. Part of the gain would then be the crystal's, and grow with the slab's thickness.", "r2SCAN": 47.0, "PBEsol": 45.0, "r2SCAN+rVV10": 48.5}], "agreement": {"margin": 0.3, "all methods": {"on_each_member's_sign": {"agree": 2, "disagree": 0}, "on_each_pair's_order": {"agree": 1, "disagree": 0}}, "PBEsol against r2SCAN": {"on_each_member's_sign": {"agree": 2, "disagree": 0}, "on_each_pair's_order": {"agree": 1, "disagree": 0}, "mean_difference": -1.7, "mean_absolute_difference_as_percent_of_the_mean_size": 3.8, "mean_absolute_difference_in_changes_between_members_as_percent_of_their_mean_size": 13.3}, "r2SCAN+rVV10 against r2SCAN": {"on_each_member's_sign": {"agree": 2, "disagree": 0}, "on_each_pair's_order": {"agree": 1, "disagree": 0}, "mean_difference": 1.4, "mean_absolute_difference_as_percent_of_the_mean_size": 3.1, "mean_absolute_difference_in_changes_between_members_as_percent_of_their_mean_size": 4.4}}}, {"quantity": "Griffith's toughness at its least, in MPa√m", "methods_and_checks": ["The work of separation is the energy to part the crystal at a cut, per unit area, and so is the sum of the two new faces' energies. The rigid one moves the two sides apart with no atom relaxed, and the traction is its slope with the opening. r²SCAN relaxed a member in VASP 6.6.1 (a patched build), and any other functional is a single point on its structures, strained to its own lattice but for HSE06 and r²SCAN+rVV10. On the cases calculated so far, the main method missed its check against published measurements, most of them taken from abstracts or at second hand: Griffith's toughness was off by 31% (0.18 MPa√m) at the median of 37 measured planes of brittle crystals, and too low in 25, and the order was right in 92% of the pairs whose measurements differ by over 30%. The plane of lowest toughness was one that is seen to cleave most readily in 36 of 47 crystals."], "members": [{"member": "ZrO2", "note": "The clean slab's relaxation reaches its held middle, whose bonds changed by up to 3.6% and whose forces reach 1.3 eV/Å. So a thicker slab may give a lower work. Atoms over 2 Å below the clean slab's faces moved by up to 1.3 Å, which in a metastable crystal may begin another phase. Part of the gain would then be the crystal's, and grow with the slab's thickness.", "r2SCAN": 0.9}, {"member": "HfO2", "note": "The clean slab's relaxation reaches its held middle, whose bonds changed by up to 3.7% and whose forces reach 1.4 eV/Å. So a thicker slab may give a lower work. Atoms over 2 Å below the clean slab's faces moved by up to 1.3 Å, which in a metastable crystal may begin another phase. Part of the gain would then be the crystal's, and grow with the slab's thickness.", "r2SCAN": 1.02}]}]}